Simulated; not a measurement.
{"formula": "Cr2Se9", "space_group": "C2/c", "property": "Bader charges", "method": {"name": "r²SCAN+rVV10, with Bader's analysis of the density", "program": "our DFT code", "known_error": "In our tests on over 100 crystals, our DFT code's and VASP's mean charges of an element differed by 0.01 e in the median, and by about 0.3 e at most, in perchlorates, where our DFT code's match a calculation with all the electrons."}, "notes": ["Sites are numbered by element in the order of the structure's list, and are given only where an element's atoms differ by 0.05 e or more.", "A Bader charge is not an oxidation state: in a salt it's usually smaller, and in an alloy it also counts how the atoms share the space.", "Our own script averages the atoms' charges, and gives any maximum of the density on a bond between two like atoms of a non-metal or metalloid to those atoms.", "The remaining notes are on the crystal's structure and ground state.", "Without a U, the gap in r²SCAN+rVV10 of a compound with moments on an open d shell can be several times too narrow.", "r²SCAN+rVV10 can choose the wrong magnetic order, or give one to a crystal that really has none."], "caution": "The crystal's structure or ground state is in some doubt; see the notes after the results.", "structure": {"cell": {"a": 10.744, "b": 12.004, "c": 8.559, "beta": 92.95}, "sites": [["Cr", "8f", 0.1198, 0.2328, 0.4399], ["Se", "4e", 0, 0.101, 0.25], ["Se", "8f", 0.0752, 0.1562, 0.9668], ["Se", "8f", 0.0854, 0.3373, 0.0573], ["Se", "8f", 0.189, 0.3434, 0.6776], ["Se", "8f", 0.2401, 0.4118, 0.4353]], "relaxed_in": "r²SCAN+rVV10", "starting_structure": "a guess, made by putting other elements into another crystal's structure, and relaxing or resizing it with learned potentials"}, "values": {"mean_charges_e": {"Cr": 1.19, "Se": -0.26}, "charges_of_unlike_sites_e": {"Se1": -0.36, "Se2": -0.17, "Se3": -0.32, "Se4": -0.24, "Se5": -0.28}, "mean_basin_volumes_Å3": {"Cr": 10.2, "Se": 28.3}}, "ground_state": {"method": "r²SCAN+rVV10", "program": "our DFT code", "energy_above_hull_meV_per_atom": 158, "magnetic_order": "antiferromagnetic"}, "notes_on_the_results": {"notes": ["The remaining notes are on the crystal's structure and ground state.", "The crystal's relaxation moved far from the starting structure.", "Started from a learned potential's guess instead, DFT relaxes the crystal into another form, with space group C2/c and 27.73 Å³ per atom, which is 7 meV per atom lower, and which the energy above the hull doesn't count."]}, "run_times": {"this_property": ["Our DFT code, r²SCAN+rVV10 single point with Bader charges (44 atoms, 48 k-points, spin-polarised): 6.7 min on 16 vCPUs (Intel Xeon)."]}}